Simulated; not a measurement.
{"property": "how strain changes a point defect's energies", "host": "wurtzite GaN", "formula": "GaN", "defect": "B on a site of Ga paired with an interstitial H", "symbol": "B_Ga–H_i", "method": "Plane-wave PAW DFT, in a supercell of 156 sites with one k-point away from Γ, Gaussian smearing of 0.01 eV and no symmetry, at 0 K and without vibrations, dispersion or spin–orbit coupling. Each charge starts from its own lowest site, structure and spin, which a search of many sites, rebonded shapes and random moves had found in r²SCAN and HSE06, without strain and with an older build. HSE06 relaxed the atoms to 0.005 eV/Å without strain, and to 0.01 at each strain of the series. DD-r²SCAN and r²SCAN each moved the atoms again, without strain. Each method has its own lattice and elastic constants, and its cutoff's middle is 510 eV in HSE06, 570 eV in DD-r²SCAN and 570 eV in r²SCAN. DD-r²SCAN is a dielectric-dependent global hybrid on r²SCAN, whose 18.4% of exact exchange is the inverse of r²SCAN's optical permittivity. G₀W₀ gives only the slope of the host's gap, on r²SCAN's orbitals and lattice and among 6×6×2 k-points, and warned that its gap or screening isn't converged. Each relaxed cell was searched for lower electronic states. A strained one starts from the unstrained structure and magnetic order, so another form may come lower under strain. Dipoles come from the stress less the perfect supercell's, averaged over the defect's own symmetry. Charged formation energies have Kumagai and Oba's correction, with r²SCAN's static permittivity and its slope in the strain. Their dipoles take the band edge's own slope, in place of the program's estimated offset.", "known_error": "Against measurements, and as a share of their mean size, HSE06 missed the volumes of 12 dopants in Si, Ge, GaAs and diamond by 20% on average, the pressure shifts of 16 levels in Si, Ge, GaAs and InP by 19%, and the traceless dipoles of 6 defects in Si and diamond by 26%, with every clear sign right. Most of those levels' shifts are largely the band's own. No other host was checked, and so no oxide or nitride.", "definitions": "Strain and stress are positive in tension. The conventional cell's a lies along x and its b in the plane of x and y, and tensors are listed as xx, yy, zz, yz, xz and xy. The elastic dipole is minus the formation energy's slope in the strain, with the atoms' chemical potentials fixed. The relaxation volume is that energy's slope in the pressure, where 1 Å³ is 6.24 meV/GPa. It's the crystal's change of volume at a fixed number of sites. An atom's listed neighbours are only its nearest, and may leave out bonds that are over about a tenth longer. A charged defect's values depend on where its electrons go, and have the Fermi level tied to the valence band's top unless they name the conduction band. Where a strain splits either edge, dipoles and slopes take its mean, while the series takes the highest valence state and the lowest conduction one. Under biaxial strain the crystal is a film on the named plane with a free face, and under uniaxial stress a bar along the named direction with free sides, both by linear elasticity. Slopes are for the printed orientation under each equivalent plane or direction. The series takes at each sign the one that lowers the energy most, as if the defect could turn. The values hold only for the printed form and its copies under the host's symmetry. Any form on an unlike site or along an unlike bond (basal instead of along c, or the reverse) wasn't strained, though it can lie close in energy and have slopes of the other sign.", "notes": [], "host_crystal": {"space_group": "P6_3mc", "a_b_c_Å": {"HSE06": [3.185, 3.185, 5.178], "DD-r²SCAN": [3.171, 3.171, 5.157], "r²SCAN": [3.184, 3.184, 5.184]}, "volume_per_atom_Å3": {"HSE06": 11.37, "DD-r²SCAN": 11.23, "r²SCAN": 11.38}, "bulk_modulus_GPa": {"HSE06": 199, "DD-r²SCAN": 209, "r²SCAN": 196}, "elastic_constants_in_HSE06_GPa": {"C11": 368, "C12": 134, "C13": 96, "C33": 402, "C44": 101, "C66": 117}, "band_gap_eV": {"HSE06": 3.22, "DD-r²SCAN": 3.81, "r²SCAN": 2.37}, "gap_under_pressure_meV_per_GPa": {"HSE06": 38.6, "DD-r²SCAN": 37.6, "r²SCAN": 35.7, "G₀W₀": 46.2}, "dipole_to_add_per_unit_charge_for_the_conduction_band_in_HSE06_eV": [5.9, 5.9, 11.2, 0.0, 0.0, 0.0]}, "states": [{"charge": 1, "net_spin_μB": 0, "structure_in_HSE06": {"point_group_within_0.1_Å": "m", "in_words": "One B has 3 N at 1.52 Å, and lies 0.62 Å from a site of Ga, which in the perfect crystal has 4 neighbours at a mean 1.95 Å. One H lies between the sites, with 1 N at 1.01 Å. The host's other largest moves are N by 0.32 Å, N by 0.31 Å and N by 0.31 Å.", "nearest_atoms_Å": ["B -0.74 -0.43 0.32", "H 0.74 0.43 -0.32", "N 1.57 0.91 -0.62", "N -1.65 0.57 -0.38", "N -0.36 -0.21 1.78", "N -0.33 -1.72 -0.38"]}, "Bader_charges_and_volumes_in_HSE06": "B +2.20 e and 2.1 Å³; H +0.32 e and 2.5 Å³; the perfect host's Ga +1.69 e and 9.1 Å³; the perfect host's N -1.69 e and 13.7 Å³", "elastic_dipole_eV": {"HSE06": [0.2, -6.3, -11.3, -2.9, -5.1, 5.6], "DD-r²SCAN": [0.2, -6.3, -11.5, -3.0, -5.2, 5.6], "r²SCAN": [0.5, -5.6, -10.9, -2.9, -5.0, 5.3]}, "relaxation_volume_Å3": {"HSE06": -4.7, "DD-r²SCAN": -4.5, "r²SCAN": -4.4}, "relaxation_volume_with_the_Fermi_level_at_the_conduction_band_Å3": {"HSE06": 1.5, "DD-r²SCAN": 1.5, "r²SCAN": 1.4}, "slopes_of_the_formation_energy": {"meV_per_%_of_biaxial_strain": {"(0 0 1)": {"HSE06": 7, "DD-r²SCAN": 5, "r²SCAN": -1}}, "meV_per_%_of_strain_under_uniaxial_stress": {"[1 0 0], [1 1 0]": {"HSE06": -40, "DD-r²SCAN": -42, "r²SCAN": -41}, "[0 1 0]": {"HSE06": 87, "DD-r²SCAN": 88, "r²SCAN": 82}}}}], "agreement_of_the_methods": "Each of the defect's volumes and slopes has 3 methods. Of the 4 that aren't close to zero, they agree on every sign, and their range is a median 7% of the largest size.", "series_in_HSE06": {"hydrostatic_pressure": {"volume_change_%": [-1.5, 0.0, 1.5], "pressure_GPa": [3.09, 0.0, -2.88], "band_gap_eV": [3.341, 3.225, 3.11], "charge_+1": {"change_in_formation_energy_meV": [-91, 0, 84], "the_same_at_the_conduction_band_meV": [25, 0, -31], "mean_distance_from_B_to_its_3_nearest_N_Å": [1.517, 1.522, 1.528], "mean_distance_from_H_to_its_1_nearest_N_Å": [1.006, 1.008, 1.009]}}, "biaxial_strain_on_(0 0 1)": {"strain_%": [-2.0, -1.0, 0.0, 1.0, 2.0], "stress_GPa": [-9.77, -4.71, 0.0, 4.37, 8.4], "volume_change_per_unit_strain": 1.52, "band_gap_eV": [3.321, 3.282, 3.225, 3.094, 2.944], "rise_of_the_valence_top_beyond_its_mean_slope_meV": [15, 4, 0, 62, 137], "charge_+1": {"change_in_formation_energy_meV": [-36, -12, 0, 59, 113], "the_same_at_the_conduction_band_meV": [60, 45, 0, -72, -168], "mean_distance_from_B_to_its_3_nearest_N_Å": [1.513, 1.518, 1.522, 1.527, 1.53], "mean_distance_from_H_to_its_1_nearest_N_Å": [1.004, 1.006, 1.008, 1.009, 1.011]}}, "uniaxial_stress_along_[1 0 0]_unless_another_is_named": {"strain_%": [-1.0, 0.0, 1.0], "stress_GPa": [-3.15, 0.0, 3.02], "volume_change_per_unit_strain": 0.52, "band_gap_eV": [3.206, 3.225, 3.166], "rise_of_the_valence_top_beyond_its_mean_slope_meV": [39, 0, 36], "charge_+1": {"direction": ["[0 1 0]", null, "[1 0 0]"], "change_in_formation_energy_meV": [-49, 0, -9], "the_same_at_the_conduction_band_meV": [-68, 0, -68], "mean_distance_from_B_to_its_3_nearest_N_Å": [1.519, 1.522, 1.523], "mean_distance_from_H_to_its_1_nearest_N_Å": [1.007, 1.008, 1.008]}}}, "run_times": ["HSE06 relaxation and search for lower states of the perfect supercell, in the DFT code (156 atoms): 30 s on one H200.", "HSE06 relaxation and search for lower states, in the DFT code (157 atoms): 28 s on one H200.", "HSE06 relaxations and searches for lower states under strain of the perfect supercell, in the DFT code, 4 runs (156 atoms): 46 to 88 s each on one H200.", "HSE06 relaxations and searches for lower states under strain, in the DFT code (157 atoms): 163 s on one H200.", "DD-r²SCAN relaxation and search for lower states of the perfect supercell, in the DFT code (156 atoms): 40 s on one H200.", "DD-r²SCAN relaxation and search for lower states, in the DFT code (157 atoms): 39 s on one H200.", "r²SCAN relaxation and search for lower states of the perfect supercell, in the DFT code (156 atoms): 181 s on 8 vCPUs (AMD EPYC).", "r²SCAN relaxation and search for lower states, in the DFT code (157 atoms): 166 s on 8 vCPUs (AMD EPYC)."]}